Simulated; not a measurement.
{"formula": "CsRaP", "space_group": "Pnma", "property": "Bader charges", "method": {"name": "r²SCAN+rVV10, with Bader's analysis of the density", "program": "our DFT code", "known_error": "In our tests on over 100 crystals, our DFT code's and VASP's mean charges of an element differed by 0.01 e in the median, and by about 0.3 e at most, in perchlorates, where our DFT code's match a calculation with all the electrons."}, "notes": ["A Bader charge is not an oxidation state: in a salt it's usually smaller, and in an alloy it also counts how the atoms share the space.", "Our own script averages the atoms' charges, and gives any maximum of the density on a bond between two like atoms of a non-metal or metalloid to those atoms.", "The values leave out spin–orbit coupling.", "The remaining notes are on the crystal's structure and ground state.", "Nearly all the compounds of Ra from which the hull is built are copies of like elements' compounds, so a missing competing phase is likelier than usual.", "The gap in r²SCAN+rVV10 is typically 20 to 30% too narrow, by our tests."], "structure": {"cell": {"a": 9.135, "b": 5.518, "c": 9.559}, "sites": [["Cs", "4c", 0.0166, 0.25, 0.1676], ["Ra", "4c", 0.154, 0.25, 0.5845], ["P", "4c", 0.2955, 0.25, 0.899]], "relaxed_in": "r²SCAN+rVV10", "starting_structure": "a guess, made by putting other elements into another crystal's structure, with its cell estimated from like compounds, by learned potentials and a fit to DFT's volumes"}, "values": {"mean_charges_e": {"Cs": 0.64, "Ra": 1.27, "P": -1.92}, "mean_basin_volumes_Å3": {"Cs": 39.7, "Ra": 34.8, "P": 46.0}}, "ground_state": {"method": "r²SCAN+rVV10", "program": "our DFT code", "energy_above_hull_meV_per_atom": 0, "magnetic_order": "none"}, "run_times": {"this_property": ["Our DFT code, r²SCAN+rVV10 single point with Bader charges (12 atoms, 90 k-points): 52 s on 4 vCPUs (Intel Xeon)."]}}